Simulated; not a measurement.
{"formula": "Y2NiCu", "space_group": "Amm2", "property": "orbital make-up of the electronic states", "method": {"name": "r²SCAN, with Löwdin's projections of the states", "program": "our DFT code", "known_error": "In our tests on 61 crystals, our DFT code and VASP agreed within 0.05 eV on a centre and 1 point on a share nine times in ten, but another choice of orbitals often changes a share by 10 to 60% of itself, and typically moves a centre by 0.1 eV, or by 0.3 for an early metal's d and 0.7 for a metal's p."}, "notes": ["Our DFT code projects the states on free atoms' orbitals, made orthogonal by Löwdin's method, and our own script averages over energy, so counts and shares are approximate.", "A shell's centre is the mean energy of the middle 80% of its filled states, over all its element's atoms, and its marks are the means around their 10% and 90% points. Its count includes its share of the bonds, so a formally empty shell has one too.", "Energies are from the Fermi level, and states are counted down to −12 eV, or −17 for Y 4d. A shell may have gaps between its marks, so its centre is a mean and needn't be a level. Weight in a distant band can pull a mark far out, and the centre too.", "Densities of states are of both spins, and are converged to about 5%, except beside narrow peaks and in dips. Those at the Fermi level are averaged over about 0.1 eV, so beside a steep edge they take in its tail.", "The rest of the states lies in shells that aren't named, such as most elements' outer s, or in no orbital, as between the atoms. Most metals' empty p shells aren't projected on, so their neighbours' counts and shares take in part of that weight.", "The d shell of Y is wide enough to take in part of the neighbours' states, so its weight in the filled states and at the Fermi level can be too high."], "caution": "The crystal's structure or ground state is in some doubt; see the notes after the results.", "structure": {"cell": {"a": 4.345, "b": 3.752, "c": 10.182}, "sites": [["Y", "2a", 0, 0, 0], ["Y", "2b", 0.5, 0, 0.2774], ["Ni", "2a", 0, 0, 0.7085], ["Cu", "2b", 0.5, 0, 0.569]], "relaxed_in": "r²SCAN", "starting_structure": "a guess, made by putting other elements into another crystal's structure, and relaxing or resizing it with learned potentials"}, "values": {"filled_shells": {"Y 4d": {"electrons_per_atom": 2.2, "centre_eV": -1.91, "lower_mark_eV": -4.0, "upper_mark_eV": -0.3}, "Ni 3d": {"electrons_per_atom": 8.9, "centre_eV": -1.75, "lower_mark_eV": -2.5, "upper_mark_eV": -1.2}, "Cu 3d": {"electrons_per_atom": 9.7, "centre_eV": -3.49, "lower_mark_eV": -3.8, "upper_mark_eV": -2.7}}, "states_at_the_fermi_level_per_eV_per_atom": 0.62, "mean_states_per_eV_per_atom_in_ranges_from_the_fermi_level": {"−1.5 to 0 eV": 0.81, "−0.3 to 0 eV": 0.66, "0 to 0.3 eV": 0.71, "0 to 1.5 eV": 0.94}, "shares_at_the_fermi_level_percent": {"Y 4d": 65, "Ni 3d": 10, "Cu 3d": 3, "the rest": 22}, "states_at_the_fermi_level_per_eV_per_atom_of_its_element": {"Y 4d": 0.8, "Ni 3d": 0.25, "Cu 3d": 0.065}}, "ground_state": {"method": "r²SCAN", "program": "our DFT code", "energy_above_hull_meV_per_atom": 5, "magnetic_order": "none"}, "notes_on_the_results": {"notes": ["Within 1.5 eV of the Fermi level the density of states, per eV and atom and averaged over about 0.1 eV, is highest (2.55) at the lower end of that range. Within 1.5 eV of the Fermi level it is lowest (0.43) at −1.15 eV.", "The remaining notes are on the crystal's structure and ground state.", "Learned potentials relaxed some other structures of this formula and put them higher, and DFT didn't calculate them, so one may still be lower."]}, "run_times": {"this_property": ["Our DFT code, r²SCAN single point with density of states (4 atoms, 800 k-points, 5,415-point k-mesh for the density of states): 26 s on 16 vCPUs (AMD EPYC)."]}}